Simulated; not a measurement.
{"material": "P-4m2 InGaP₂(001) [zincblende (100)] on I-42d CaGeN₂(001)", "family": "junctions of semiconductors and insulators", "design": {"substrate": "CaGeN2", "film": "InGaP2", "fit": 1}, "method": "One abrupt interface between two stoichiometric slabs in vacuum, at 0 K, with the film strained to the substrate. Indices are on the axes of each space group's standard setting. Each crystal was relaxed beforehand in r²SCAN+rVV10 in VASP. The learned potential PET-MAD ranked its faces and endings, and with D3 chose the arrangement, and but for magnetic metals and some other magnets set the film's thinning and inner displacements and each slab's far face, which DFT holds as they are. r²SCAN+rVV10 in our DFT code (PAW, 480 eV, dipole correction) relaxed up to 6 Å on each side of the interface, and the same atoms of each slab alone, for up to three pairs of endings. The values are those of the pair with the highest work of separation less the cost of its two cuts, which is the potential's less what the bare slabs gain in DFT. A further search with PET-MAD and D3 then tried InGaP₂(001) with endings that keep alternate atoms of a plane, as on a chessboard. Its best pair of endings was relaxed in the same way, with its next if that was within 0.5 J/m², unless the potential put them over 1.5 J/m² behind the first search's best. They're ranked against single points of the first search's leading pair on that build, whose relaxed bare substrate they use where they share it. In that ranking the cuts' costs are from the bare slabs' DFT energies. Any lead of under 0.4 J/m² then counts as a tie, as does one against a further pair that rests on the cost of a slab whose two faces are unlike. Band edges are those of the unstrained bulk crystals in HSE06, plus any spin–orbit shift, lined up by the atoms' potentials in each slab's middle, and followed to the interface along any field there. The spin–orbit shifts of CaGeN₂ and InGaP₂ are from r²SCAN in VASP.", "check_against_measurements": {"summary": "The valence offsets were compared with published measurements on 103 pairs, whatever face was measured, and the conduction offsets on 40, many of them derived from measured gaps. They were 0.91 and 0.93 eV off (root mean square). Half of the valence offsets were within 0.38 eV, but 19 missed by over 1 eV, and the worst by 3.9 eV. Sorted afterwards, those with a face that is said to be made neutral by a partly filled plane, or with a warning of a field, did no better than predicting no change, and those with a gap of over 6 eV were about 1.2 eV off. The work and the dipole are unchecked. About a fifth of the library was added after this comparison: most of its magnets, ordered alloys and semimetals, every crystal of over 24 atoms, and those with Pr, Nd or a noble gas.", "properties": {"valence offset": {"bar": "missed, with a mean error in a change of 0.92 eV, against a bar of 0.35 and 1.76 for predicting no change", "least_change_taken_as_resolved": "0.95 eV"}, "conduction offset": {"bar": "missed, with a mean error in a change of 0.70 eV, against a bar of 0.35 and 1.42 for predicting no change", "least_change_taken_as_resolved": "0.95 eV"}}}, "known_limit": "Our DFT code often warns that a k-mesh, which is shifted off Γ, lacks the crystal's symmetry. For 107 bulk crystals with that warning, the HSE06 gaps were within 0.1 eV of VASP's. Its effect on the slabs is untested.", "warnings": ["Under this face, InGaP₂'s ordered cell has planes with unlike shares of In and Ga, where a random alloy's are alike. So its bare levels and the values belong to this ordering and ending, and needn't be the alloy's.", "InGaP₂ is a small ordered cell, which stands for a crystal whose mixed atoms are usually disordered. Its gap and band edges may differ from a random one's by a few tenths of an eV.", "Nothing tests how far the two crystals would react in time, or whether this interface could be grown. Other faces, endings or oxygen contents can give very different values."], "caution": "Some of these results are doubtful; see the notes after them.", "substrate": {"formula": "CaGeN2", "space_group": "I-42d", "lattice_lengths_A": [5.435, 5.435, 7.067], "face": "(001)", "cells_in_the_ending": 1, "outer_planes_before_relaxing": "N, CaGe at 0.9 Å, N₂ at 1.8 Å, CaGe at 2.7 Å (the cut goes through a plane of N₂, and leaves it partly filled, with N)", "on_the_relaxed_bare_face": "each element's outermost atom lies at a depth of 0.0 Å for N, 0.4 Å for Ca and 0.7 Å for Ge", "hse06_gap_eV": 4.01, "r2scan_rvv10_gap_without_spin_orbit_coupling_eV": 3.3, "spin_orbit_coupling_included": true, "bare_ionisation_energy_eV": 5.27, "bare_electron_affinity_eV": 1.27}, "film": {"formula": "InGaP2", "space_group": "P-4m2", "lattice_lengths_A": [3.985, 3.985, 5.709], "face": "(001)", "cells_in_the_ending": 2, "outer_planes_before_relaxing": "P, Ga₂ at 1.3 Å, P₂ at 2.6 Å", "on_the_relaxed_bare_face": "each element's outermost atom lies at a depth of 0.0 Å for P, 1.7 Å for Ga and 4.6 Å for In", "note": "The lattice lengths are the unstrained crystal's, and the bare levels the strained film's.", "hse06_gap_eV": 1.78, "r2scan_rvv10_gap_without_spin_orbit_coupling_eV": 1.39, "spin_orbit_coupling_included": true, "bare_ionisation_energy_eV": null, "bare_electron_affinity_eV": null}, "fit": "2 cells of InGaP₂(001) on 1 of CaGeN₂(001), in 29.5 Å² and 76 atoms; the film is strained by −3.5% and −3.5% in the plane and +3.5% along its normal", "values": {"valence_offset_eV": 1.18, "conduction_offset_eV": -1.05, "work_of_separation_J_per_m2": null, "shortest_distance_across_A": 1.99, "interface_dipole_eV": null, "alignment": "straddling (type I), with the lower conduction edge in InGaP₂ and the higher valence edge in InGaP₂"}, "standard_errors": {"work_of_separation_J_per_m2": null, "valence_offset_eV": 0.02, "conduction_offset_eV": 0.02, "interface_dipole_eV": null, "shortest_distance_across_A": 0.09}, "definitions": {"valence_offset_eV": "The film's valence edge less the substrate's.", "conduction_offset_eV": "The film's conduction edge less the substrate's.", "work_of_separation_J_per_m2": "The energy to part the interface into two relaxed slabs, with the film still strained.", "shortest_distance_across_A": "The shortest distance between an atom of the substrate and one of the film.", "interface_dipole_eV": "How far joining raises the film's levels against the substrate's, from where a common vacuum level puts them.", "standard_errors": "Rough allowances for tied endings, a field in a slab, charge in r²SCAN's bands or a semimetal's gap on the k-mesh. They aren't statistical, and leave out the method's own error."}, "search": ["CaGeN₂ ends, before relaxing and in one cell of its face, in N, CaGe at 0.9 Å, N₂ at 1.8 Å, CaGe at 2.7 Å (the cut goes through a plane of N₂, and leaves it partly filled, with N)", "InGaP₂(001) is made neutral by a partly filled outer plane, and ends, before relaxing and in 2 cells of its face, in P, Ga₂ at 1.3 Å, P₂ at 2.6 Å", "InGaP₂'s indices are on its ordered cell's axes, and its (001) is the (100) face of its parent zincblende"], "other_endings": null, "bonding": "shortest distance across 1.99 Å (Ga–N, the film's atom first); contacts within 1.17 times their covalent radii and 0.7 Å of both atoms' shortest: Ga–N 6.8 per nm² at 1.99–2.04 Å, P–Ge 3.4 per nm² at 2.26 Å, P–Ca 3.4 per nm² at 2.67 Å", "structure": {"cell_A": [[5.435, 0.0, 0.0], [0.0, 5.435, 0.0], [0.0, 0.0, 57.6]], "symbols": "N Ca Ge N N Ca Ge N N Ca Ge N N Ca Ge N N Ca Ge N N Ca Ge N N Ca Ge N N Ca Ge N N Ca Ge N N Ca Ge N N Ca Ge N P In In P P Ga Ga P P In In P P Ga Ga P P In In P P Ga Ga P P In In P P Ga Ga P", "substrate_atoms": 44, "positions_from_the_learned_potential_A": [[0.78, 1.96, 7.26], [2.79, 2.73, 7.65], [0.26, 0.45, 7.94], [4.09, 0.88, 8.74], [1.36, 4.58, 8.65], [0.1, 2.78, 9.58], [2.73, 5.41, 9.61], [3.63, 4.01, 10.42], [1.81, 1.28, 10.56], [5.41, 0.0, 11.39], [2.73, 2.69, 11.38], [1.35, 3.63, 12.23], [4.07, 1.78, 12.3], [2.72, 5.44, 13.15], [0.0, 2.72, 13.15], [0.93, 1.36, 14.03], [4.51, 4.08, 14.03], [2.72, 2.72, 14.91], [0.0, 5.44, 14.91], [4.08, 0.93, 15.8], [1.36, 4.51, 15.8], [0.0, 2.72, 16.68], [2.72, 5.44, 16.68], [3.65, 4.08, 17.56], [1.79, 1.36, 17.56], [0.0, 5.44, 18.45], [2.72, 2.72, 18.45], [1.36, 3.65, 19.33], [4.08, 1.79, 19.33], [2.72, 5.44, 20.21], [0.0, 2.72, 20.21], [0.93, 1.39, 21.12], [4.52, 4.08, 21.11], [2.79, 2.67, 22.07], [0.03, 0.0, 21.98], [4.18, 0.87, 23.02], [1.46, 4.52, 22.73], [0.1, 2.81, 23.61], [2.71, 5.36, 23.78], [3.66, 3.9, 24.57], [1.81, 1.39, 24.54], [5.2, 0.24, 25.33], [2.75, 2.6, 25.6], [3.83, 1.54, 26.77], [3.86, 1.35, 50.34], [2.75, 2.49, 48.49], [4.98, 0.26, 48.47], [1.15, 1.38, 46.89], [3.86, 4.09, 46.89], [2.51, 0.01, 45.53], [5.24, 2.75, 45.52], [3.87, 1.38, 44.18], [1.15, 4.1, 44.18], [2.51, 2.74, 42.57], [5.23, 0.02, 42.57], [1.15, 1.38, 40.97], [3.87, 4.1, 40.97], [2.51, 0.02, 39.62], [5.23, 2.74, 39.62], [3.87, 1.38, 38.27], [1.15, 4.1, 38.27], [2.51, 2.74, 36.66], [5.23, 0.02, 36.66], [1.15, 1.38, 35.06], [3.87, 4.1, 35.06], [2.51, 0.02, 33.71], [5.23, 2.74, 33.71], [3.87, 1.38, 32.36], [1.15, 4.1, 32.36], [2.49, 2.76, 30.73], [5.25, 0.0, 30.78], [1.13, 1.35, 29.16], [3.87, 4.16, 29.16], [2.65, 0.2, 27.77], [5.08, 2.63, 27.87], [1.25, 3.92, 26.67]], "relaxed_positions_A": [[0.78, 1.96, 7.26], [2.79, 2.73, 7.65], [0.26, 0.45, 7.94], [4.09, 0.88, 8.74], [1.36, 4.58, 8.65], [0.1, 2.78, 9.58], [2.73, 5.41, 9.61], [3.63, 4.01, 10.42], [1.81, 1.28, 10.56], [5.41, 0.0, 11.39], [2.73, 2.69, 11.38], [1.35, 3.63, 12.23], [4.07, 1.78, 12.3], [2.72, 5.44, 13.15], [0.0, 2.72, 13.15], [0.93, 1.36, 14.03], [4.51, 4.08, 14.03], [2.72, 2.72, 14.91], [0.0, 5.44, 14.91], [4.08, 0.93, 15.8], [1.36, 4.51, 15.8], [0.0, 2.72, 16.68], [2.72, 5.44, 16.68], [3.65, 4.08, 17.56], [1.79, 1.36, 17.56], [0.0, 5.44, 18.45], [2.72, 2.72, 18.45], [1.36, 3.65, 19.33], [4.08, 1.79, 19.33], [2.72, 5.44, 20.21], [0.0, 2.72, 20.21], [0.93, 1.39, 21.11], [4.52, 4.08, 21.12], [2.79, 2.67, 22.08], [0.03, 0.01, 21.98], [4.18, 0.86, 23.02], [1.46, 4.51, 22.72], [0.1, 2.81, 23.6], [2.71, 5.35, 23.78], [3.67, 3.9, 24.55], [1.8, 1.38, 24.53], [5.2, 0.23, 25.32], [2.75, 2.6, 25.59], [3.83, 1.54, 26.75], [3.87, 1.36, 50.34], [2.76, 2.49, 48.49], [4.99, 0.27, 48.48], [1.16, 1.38, 46.89], [3.87, 4.09, 46.89], [2.51, 0.02, 45.53], [5.24, 2.75, 45.53], [3.88, 1.39, 44.18], [1.16, 4.1, 44.18], [2.52, 2.74, 42.58], [5.23, 0.02, 42.58], [1.16, 1.38, 40.97], [3.87, 4.1, 40.97], [2.52, 0.03, 39.62], [5.24, 2.75, 39.62], [3.88, 1.39, 38.27], [1.16, 4.1, 38.27], [2.52, 2.74, 36.67], [5.23, 0.02, 36.67], [1.16, 1.38, 35.06], [3.87, 4.1, 35.06], [2.52, 0.03, 33.71], [5.24, 2.75, 33.71], [3.88, 1.39, 32.36], [1.16, 4.1, 32.36], [2.49, 2.76, 30.73], [5.25, 0.0, 30.78], [1.13, 1.35, 29.16], [3.87, 4.17, 29.15], [2.66, 0.21, 27.77], [5.07, 2.63, 27.87], [1.25, 3.91, 26.67]], "largest_force_eV_per_A": 0.031}, "notes_on_the_results": {"warnings": ["CaGeN₂'s bare levels, and so the dipole, are those of its partly filled plane, and may be far from a real surface's. So may the line-up, where the crystals hardly bond.", "Alone, the slab of InGaP₂ has states deep in its gap, as a face that isn't fully reconstructed does. Its bare levels, the dipole and the work may therefore be far from a real surface's, and so may the line-up where the crystals hardly bond.", "Another arrangement ties with the reported one, so its values could have come first.", "The comparison with measurements was made on an earlier build than this pair's runs, and wasn't repeated on theirs."], "why_null": "Values of bare_ionisation_energy_eV, bare_electron_affinity_eV, work_of_separation_J_per_m2, interface_dipole_eV and other_endings that aren't known to be sound are left out."}, "run_times": ["structure search with the learned potential PET-MAD and D3 (76 atoms): 214 s on 16 vCPUs (AMD EPYC).", "r²SCAN+rVV10 potentials and edges of a bulk crystal in our DFT code, 2 runs (4 to 8 atoms): 5 s each on 16 vCPUs (AMD EPYC).", "HSE06 band edges of a bulk crystal in our DFT code, 2 runs (4 to 8 atoms): 8 to 9 s each on 16 vCPUs (AMD EPYC, Intel Xeon).", "r²SCAN+rVV10 relaxation of a slab in our DFT code, 5 runs (32 to 76 atoms): 30 to 157 s each on 16 vCPUs (AMD EPYC, Intel Xeon).", "r²SCAN+rVV10 single point of a slab in our DFT code, 5 runs (32 to 76 atoms): 19 to 118 s each on 16 vCPUs (AMD EPYC).", "structure search with the learned potential PET-MAD and D3 (76 atoms): 275 s on 16 vCPUs (AMD EPYC).", "r²SCAN+rVV10 single point of a slab in our DFT code, 7 runs (32 to 76 atoms): 32 to 336 s each on 8 vCPUs (Intel Xeon).", "potentials and band edges of a bulk crystal in our DFT code, in r²SCAN+rVV10, 2 runs (4 to 8 atoms): 8 to 15 s each on 16 vCPUs (Intel Xeon).", "r²SCAN+rVV10 relaxation of a slab in our DFT code, 2 runs (76 atoms): 136 to 153 s each on 16 vCPUs (Intel Xeon).", "r²SCAN+rVV10 relaxation of a slab in our DFT code, 2 runs (32 atoms): 60 s each on 8 vCPUs (Intel Xeon).", "energies of bare slabs, with their faces cut and relaxed, in the learned potential PET-MAD with D3, 2 runs (32 atoms): 25 to 28 s each on 4 vCPUs (Intel Xeon).", "HSE06 band edges of CaGeN₂, at listed points and over the zone, in our DFT code (8 atoms): 17 s on 16 vCPUs (AMD EPYC).", "HSE06 band edges of InGaP₂, at listed points and over the zone, in our DFT code (4 atoms): 10 s on 16 vCPUs (Intel Xeon)."]}